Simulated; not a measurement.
{"formula": "Ce4CmO10", "space_group": "I4/mmm", "property": "magnetic ground state among collinear orders", "method": {"name": "r²SCAN", "program": "dft", "known_error": "On compounds of Ce, Yb and the actinides in our tests, it told rightly whether a magnet has a net moment or is an antiferromagnet in 29 of 41, and gave moments to 30 of 43 that have no magnetic order."}, "notes": ["The moments are spins alone, and a site's is that within a sphere whose radius is about 0.4 of its atom's shortest bond.", "The values with spin–orbit coupling rest on a further run, with no atom moved and the spins started along c. All the others leave it out.", "Nearly all the compounds of Cm from which the hull is built are copies of like elements' compounds, so a missing competing phase is likelier than usual.", "The fillings of the 5f orbitals in these states weren't compared, so some of the difference between them may not be a coupling of the spins."], "caution": "Some of these results are doubtful; see the notes after them.", "values": {"magnetic_order": "antiferromagnetic", "kind_of_order_is_decided_in_this_method": true, "net_moment_μB_per_formula_unit": 0.0, "site_moments_μB": {"Cm": [5.8, -5.8]}, "with_spin_orbit": {"sizes_of_spin_moments_μB": {"Cm": 5.57}}, "without_it_on_the_same_k_points": {"sizes_of_spin_moments_μB": {"Cm": 5.8}}, "list_of_orders": [{"order": "the ground state's order (spins opposed in all of the Cm–Cm pairs at 3.84 Å and half at 13.83 Å)", "energy_meV_per_magnetic_atom": -23}, {"order": "spins opposed in half of the Cm–Cm pairs at 3.84 Å and half at 13.83 Å", "energy_meV_per_magnetic_atom": -15.0}, {"order": "parallel spins", "energy_meV_per_magnetic_atom": 0}, {"order": "spins opposed in none of the Cm–Cm pairs at 3.84 Å and all at 13.83 Å", "energy_meV_per_magnetic_atom": 0.1}]}, "structure": {"cell": {"a": 3.839, "c": 27.132}, "sites": [["Ce", "4e", 0, 0, 0.1999], ["Ce", "4e", 0, 0, 0.4005], ["Cm", "2a", 0, 0, 0], ["O", "4d", 0, 0.5, 0.25], ["O", "8g", 0, 0.5, 0.0496], ["O", "8g", 0, 0.5, 0.1497]], "relaxed_in": "r²SCAN", "starting_structure": "a guess, made by putting other elements into another crystal's structure, with its cell estimated from like compounds, by learned potentials and a fit to DFT's volumes"}, "ground_state": {"method": "r²SCAN", "program": "dft", "energy_above_hull_meV_per_atom": 3}, "notes_on_the_results": {"notes": ["By their coarse meshes of k-points, the list's energies can be several meV off.", "Spins are opposed in all of the Cm–Cm pairs at 3.84 Å and in none at 5.43 Å. The spins form alternating (110) layers, 2.7 Å apart.", "This is the lowest state found from four collinear starts. The list's distances and energies, per Cm, are from rougher runs with fewer k-points, on the structure relaxed from parallel spins. With the two compared states relaxed and with the full k-points, this state lies 23 meV per Cm below parallel spins. In the list, the states at 0 and +0.1 are metals.", "In r²SCAN, a gap as narrow as this crystal's is often half the real one, or less."]}}